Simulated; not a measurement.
{"material": "P6₃/mmc AlTi₄N₃(0001) on P-4m2 InGaP₂(100) [zincblende (110)]", "family": "metals on semiconductors and insulators", "design": {"substrate": "InGaP2", "film": "AlTi4N3", "fit": 1}, "method": "One abrupt interface between two stoichiometric slabs in vacuum, at 0 K, with the film strained to the substrate. Indices are on the axes of each space group's standard setting. Each crystal was relaxed beforehand in r²SCAN+rVV10 in VASP. The learned potential PET-MAD ranked its faces and endings, and with D3 chose the arrangement, and but for magnetic metals and some other magnets set the film's thinning and inner displacements and each slab's far face, which DFT holds as they are. r²SCAN+rVV10 in our DFT code (PAW, 480 eV, dipole correction) relaxed up to 6 Å on each side of the interface, and the same atoms of each slab alone, for up to three pairs of endings. The values are those of the pair with the highest work of separation less the cost of its two cuts, which is the potential's less what the bare slabs gain in DFT. Band edges are those of the unstrained bulk crystals in HSE06, plus any spin–orbit shift from r²SCAN in VASP, lined up by the atoms' potentials in each slab's middle, and followed to the interface along any field there.", "check_against_measurements": {"summary": "The barriers were compared with published measurements on 249 pairs, whatever face was measured and with a pair's two barriers related by its measured gap, and were 0.45 eV off for electrons and 0.53 for holes (root mean square), with the largest misses on wide gaps. Their differences between two substrates under one metal beat predicting none, though for electrons only narrowly without the gaps of over 5 eV, but those between two metals on one substrate didn't: they were 0.44 eV off against 0.38, though 70% of those measured at 0.2 eV or more had the right sign. The works were compared with those of 62 pairs, mostly from liquid drops on ceramics or glass and then raised by 28% (the median by which the solid metals' calculated surface energies exceed their liquids' measured surface tensions), and were 0.76 J/m² too high on average, most of all on nitrides, SiC and diamond, and their differences were worse than predicting none (1.04 against 0.54 J/m²). The dipole is unchecked. Where two metals' barriers were calculated to differ by 0.65 eV or more, the measured difference was typically a third of that, so a ranking of metals is the calculation's, and may not hold in real contacts. The 25 electron barriers that were calculated at 0.6 eV or less, with 1.5 eV or more for holes, were 0.5 eV too low on average. About a fifth of the library was added after this comparison: most of its magnets, ordered alloys and semimetals, every crystal of over 24 atoms, and those with Pr, Nd or a noble gas. Eleven electron barriers with those metals, seven of them Cr's, were then 0.77 eV off, or 0.43 without Cr on BN, which was 2.2 eV too low. Three more were stopped unfinished.", "properties": {"electron barrier": {"bar": "missed, with an error in a change of substrate of 0.63 eV, against a bar of 0.40 and 1.31 for predicting no change", "least_change_taken_as_resolved": "0.65 eV"}, "hole barrier": {"bar": "missed, with an error in a change of substrate of 0.80 eV, against a bar of 0.40 and 1.71 for predicting no change", "least_change_taken_as_resolved": "0.8 eV"}}, "failed": {"a barrier's change between two metals on one substrate": "an error of 0.44 eV, against a bar of 0.40 and 0.38 for predicting no change", "work of separation": "an error in a change of 1.04 J/m², against a bar of 0.45 and 0.54 for predicting no change"}}, "known_limit": "Against measurements of liquid metals on crystals with a gap, this method's works of separation did worse than predicting no change. They are those of ideal, clean faces, and can be many times the measured ones, above all on diamond, SiC and nitrides.", "warnings": ["Under this face, InGaP₂'s ordered cell has planes with unlike shares of In and Ga, where a random alloy's are alike. So its bare levels and the values belong to this ordering and ending, and needn't be the alloy's.", "InGaP₂ is a small ordered cell, which stands for a crystal whose mixed atoms are usually disordered. Its gap and band edges may differ from a random one's by a few tenths of an eV.", "Nothing tests how far the two crystals would react in time, or whether this interface could be grown. Other faces, endings or oxygen contents can give very different values."], "caution": "Some of these results are doubtful; see the notes after them.", "substrate": {"formula": "InGaP2", "space_group": "P-4m2", "lattice_lengths_A": [3.985, 3.985, 5.709], "face": "(100)", "cells_in_the_ending": 1, "outer_planes_before_relaxing": "GaP, InP at 2.0 Å", "on_the_relaxed_bare_face": "each element's outermost atom lies at a depth of 0.0 Å for P, 0.7 Å for Ga and 2.1 Å for In", "hse06_gap_eV": 1.78, "r2scan_rvv10_gap_without_spin_orbit_coupling_eV": 1.39, "spin_orbit_coupling_included": true, "bare_ionisation_energy_eV": 5.76, "bare_electron_affinity_eV": 3.98}, "film": {"formula": "AlTi4N3", "space_group": "P6_3/mmc", "lattice_lengths_A": [2.978, 2.978, 23.392], "face": "(0001)", "cells_in_the_ending": 1, "outer_planes_before_relaxing": "Ti, N at 1.2 Å, Ti at 2.4 Å", "on_the_relaxed_bare_face": "each element's outermost atom lies at a depth of 0.0 Å for Ti, 1.1 Å for N and 9.4 Å for Al", "note": "The lattice lengths are the unstrained crystal's, and the bare levels the strained film's.", "bare_work_function_eV": 4.9}, "fit": "12 cells of AlTi₄N₃(0001) on 4 of InGaP₂(100), with [11-20] along [001], in 91.0 Å² and 192 atoms; the film is strained by +3.0% and −4.2% in the plane and +0.6% along its normal", "values": {"electron_barrier_eV": 0.62, "hole_barrier_eV": 1.16, "work_of_separation_J_per_m2": 3.13, "shortest_distance_across_A": 2.35, "interface_dipole_eV": 0.29}, "standard_errors": {}, "definitions": {"electron_barrier_eV": "The substrate's conduction edge less the Fermi level.", "hole_barrier_eV": "The Fermi level less the substrate's valence edge.", "work_of_separation_J_per_m2": "The energy to part the interface into two relaxed slabs, with the film still strained.", "shortest_distance_across_A": "The shortest distance between an atom of the substrate and one of the film.", "interface_dipole_eV": "How far joining raises the film's levels against the substrate's, from where a common vacuum level puts them."}, "search": ["the learned potential PET-MAD, with D3's dispersion, relaxed 32 placings of 4 pairs of endings, and has a work of separation of 3.31 J/m² for this one", "InGaP₂ ends, before relaxing and in one cell of its face, in GaP, InP at 2.0 Å", "AlTi₄N₃ ends, before relaxing and in one cell of its face, in Ti, N at 1.2 Å, Ti at 2.4 Å", "InGaP₂'s indices are on its ordered cell's axes, and its (100) is the (110) face of its parent zincblende"], "other_endings": ["in the same DFT with InGaP₂ ending in InP, GaP at 2.0 Å, which ranks 0.11 J/m² behind: electron barrier 0.64 eV, hole barrier 1.14 eV, dipole +0.62 eV and work of separation 3.02 J/m², with a bare ionisation energy of 5.42 eV for InGaP₂ and Ti–P nearest across (its joined cell's furthest atom, of P, moved 1.21 Å; less sure, for a rearranged joined cell and the start of a reaction or of mixing)"], "bonding": "shortest distance across 2.35 Å (Ti–P, the film's atom first); contacts within 1.17 times their covalent radii and 0.7 Å of both atoms' shortest: Ti–P 13.2 per nm² at 2.35–2.89 Å, Ti–Ga 12.1 per nm² at 2.53–3.08 Å", "structure": {"cell_A": [[0.0, 5.709, 0.0], [-15.939, 0.0, 0.0], [0.0, 0.0, 48.0]], "symbols": "In P Ga P In P Ga P In P Ga P In P Ga P In P Ga P In P Ga P In P Ga P In P Ga P In P Ga P In P Ga P In P Ga P In P Ga P In P Ga P In P Ga P In P Ga P In P Ga P In P Ga P In P Ga P In P Ga P In P Ga P In P Ga P In P Ga P In P Ga P In P Ga P Al Ti N Ti N Ti N Ti Al Ti N Ti N Ti N Ti Al Ti N Ti N Ti N Ti Al Ti N Ti N Ti N Ti Al Ti N Ti N Ti N Ti Al Ti N Ti N Ti N Ti Al Ti N Ti N Ti N Ti Al Ti N Ti N Ti N Ti Al Ti N Ti N Ti N Ti Al Ti N Ti N Ti N Ti Al Ti N Ti N Ti N Ti Al Ti N Ti N Ti N Ti", "substrate_atoms": 96, "positions_from_the_learned_potential_A": [[-11.96, 5.31, 7.71], [-9.97, 3.95, 7.14], [-9.96, 2.84, 9.25], [-11.95, 1.53, 9.28], [-11.95, 5.7, 11.31], [-9.96, 4.13, 11.28], [-9.96, 2.85, 13.28], [-11.95, 1.55, 13.28], [-11.95, 0.0, 15.27], [-9.96, 4.16, 15.27], [-9.96, 2.85, 17.27], [-11.95, 1.55, 17.27], [-11.95, 0.0, 19.26], [-9.96, 4.16, 19.26], [-9.96, 2.85, 21.25], [-11.95, 1.55, 21.25], [-11.95, 0.0, 23.24], [-9.96, 4.16, 23.24], [-10.0, 2.8, 25.18], [-11.99, 1.55, 25.25], [-11.95, 0.06, 27.27], [-10.02, 4.13, 27.12], [-10.19, 3.42, 29.32], [-12.15, 1.44, 29.42], [-7.98, 5.31, 7.71], [-5.98, 3.95, 7.14], [-5.98, 2.84, 9.25], [-7.97, 1.53, 9.28], [-7.97, 5.7, 11.31], [-5.98, 4.13, 11.28], [-5.98, 2.85, 13.28], [-7.97, 1.55, 13.28], [-7.97, 0.0, 15.27], [-5.98, 4.16, 15.27], [-5.98, 2.85, 17.27], [-7.97, 1.55, 17.27], [-7.97, 0.0, 19.26], [-5.98, 4.16, 19.26], [-5.98, 2.85, 21.25], [-7.97, 1.55, 21.25], [-7.97, 0.0, 23.24], [-5.98, 4.16, 23.24], [-5.99, 2.79, 25.16], [-7.99, 1.51, 25.3], [-7.95, 5.56, 27.21], [-5.9, 4.1, 27.08], [-5.32, 3.68, 29.33], [-8.1, 0.29, 29.66], [-3.99, 5.31, 7.71], [-2.0, 3.95, 7.14], [-1.99, 2.84, 9.25], [-3.98, 1.53, 9.28], [-3.98, 5.7, 11.31], [-1.99, 4.13, 11.28], [-1.99, 2.85, 13.28], [-3.98, 1.55, 13.28], [-3.98, 0.0, 15.27], [-1.99, 4.16, 15.27], [-1.99, 2.85, 17.27], [-3.98, 1.55, 17.27], [-3.98, 0.0, 19.26], [-1.99, 4.16, 19.26], [-1.99, 2.85, 21.25], [-3.98, 1.55, 21.25], [-3.98, 0.0, 23.24], [-1.99, 4.16, 23.24], [-1.93, 2.86, 25.19], [-3.95, 1.62, 25.19], [-3.99, 0.02, 27.06], [-1.98, 4.23, 27.11], [-2.16, 3.55, 29.31], [-4.35, 0.31, 29.54], [-0.01, 5.31, 7.71], [-13.95, 3.95, 7.14], [-13.94, 2.84, 9.25], [-15.94, 1.53, 9.28], [-15.94, 5.7, 11.31], [-13.95, 4.13, 11.28], [-13.95, 2.85, 13.28], [0.0, 1.55, 13.28], [0.0, 0.0, 15.27], [-13.95, 4.16, 15.27], [-13.95, 2.85, 17.27], [0.0, 1.55, 17.27], [0.0, 0.0, 19.26], [-13.95, 4.16, 19.26], [-13.95, 2.85, 21.25], [0.0, 1.55, 21.25], [0.0, 0.0, 23.24], [-13.95, 4.16, 23.24], [-13.96, 2.89, 25.23], [-15.91, 1.54, 25.28], [-0.03, 0.12, 27.37], [-13.98, 4.24, 27.22], [-13.76, 3.24, 29.3], [-0.14, 1.47, 29.54], [-12.63, 4.39, 40.86], [-11.69, 0.11, 38.63], [-13.45, 0.11, 37.48], [-12.55, 4.39, 36.27], [-11.64, 0.11, 35.03], [-13.41, 0.11, 33.76], [-12.49, 4.38, 32.58], [-11.62, 0.08, 31.38], [-15.29, 0.11, 40.86], [-14.35, 1.54, 38.63], [-0.16, 1.53, 37.48], [-15.2, 0.11, 36.27], [-14.3, 1.53, 35.02], [-0.12, 1.54, 33.75], [-15.17, 0.13, 32.56], [-14.22, 1.54, 31.31], [-12.63, 1.54, 40.86], [-11.69, 2.96, 38.63], [-13.45, 2.96, 37.48], [-12.55, 1.53, 36.27], [-11.64, 2.96, 35.02], [-13.39, 2.95, 33.78], [-12.49, 1.52, 32.58], [-11.61, 2.96, 31.41], [-15.29, 2.96, 40.86], [-14.35, 4.39, 38.63], [-0.16, 4.39, 37.48], [-15.2, 2.96, 36.27], [-14.3, 4.39, 35.02], [-0.12, 4.39, 33.76], [-15.13, 2.95, 32.56], [-14.23, 4.4, 31.53], [-2.01, 4.39, 40.86], [-1.07, 0.11, 38.63], [-2.82, 0.11, 37.48], [-1.92, 4.39, 36.27], [-1.01, 0.11, 35.02], [-2.76, 0.11, 33.75], [-1.88, 4.38, 32.58], [-0.93, 0.07, 31.39], [-4.66, 0.11, 40.86], [-3.72, 1.54, 38.63], [-5.48, 1.53, 37.48], [-4.58, 0.11, 36.27], [-3.67, 1.53, 35.02], [-5.43, 1.53, 33.77], [-4.51, 0.12, 32.58], [-3.63, 1.57, 31.39], [-2.01, 1.54, 40.86], [-1.07, 2.96, 38.63], [-2.82, 2.96, 37.48], [-1.92, 1.53, 36.27], [-1.02, 2.96, 35.02], [-2.78, 2.95, 33.76], [-1.86, 1.52, 32.51], [-0.94, 2.95, 31.43], [-4.66, 2.96, 40.86], [-3.72, 4.39, 38.63], [-5.48, 4.39, 37.48], [-4.58, 2.96, 36.27], [-3.66, 4.39, 35.02], [-5.42, 4.4, 33.78], [-4.53, 2.97, 32.58], [-3.62, 4.39, 31.37], [-7.32, 4.39, 40.86], [-6.38, 0.11, 38.63], [-8.13, 0.11, 37.48], [-7.23, 4.39, 36.27], [-6.33, 0.11, 35.02], [-8.08, 0.1, 33.76], [-7.17, 4.39, 32.54], [-6.26, 0.08, 31.31], [-9.98, 0.11, 40.86], [-9.04, 1.54, 38.63], [-10.79, 1.53, 37.48], [-9.89, 0.11, 36.27], [-8.98, 1.53, 35.02], [-10.74, 1.52, 33.76], [-9.84, 0.12, 32.52], [-8.93, 1.58, 31.43], [-7.32, 1.54, 40.86], [-6.38, 2.96, 38.63], [-8.13, 2.96, 37.48], [-7.23, 1.53, 36.27], [-6.33, 2.96, 35.02], [-8.09, 2.97, 33.77], [-7.2, 1.51, 32.56], [-6.28, 2.94, 31.53], [-9.98, 2.96, 40.86], [-9.04, 4.39, 38.63], [-10.79, 4.39, 37.48], [-9.89, 2.96, 36.27], [-8.99, 4.39, 35.02], [-10.75, 4.4, 33.76], [-9.86, 2.97, 32.6], [-8.94, 4.4, 31.41]], "relaxed_positions_A": [[-11.96, 5.31, 7.71], [-9.97, 3.95, 7.14], [-9.96, 2.84, 9.25], [-11.95, 1.53, 9.28], [-11.95, 5.7, 11.31], [-9.96, 4.13, 11.28], [-9.96, 2.85, 13.28], [-11.95, 1.55, 13.28], [-11.95, 0.0, 15.27], [-9.96, 4.16, 15.27], [-9.96, 2.85, 17.27], [-11.95, 1.55, 17.27], [-11.95, 0.0, 19.26], [-9.96, 4.16, 19.26], [-9.96, 2.85, 21.25], [-11.95, 1.55, 21.25], [-11.95, 0.0, 23.24], [-9.96, 4.16, 23.24], [-9.99, 2.81, 25.19], [-11.98, 1.55, 25.25], [-11.93, 0.04, 27.28], [-10.0, 4.12, 27.13], [-10.03, 3.33, 29.32], [-12.11, 1.43, 29.43], [-7.98, 5.31, 7.71], [-5.98, 3.95, 7.14], [-5.98, 2.84, 9.25], [-7.97, 1.53, 9.28], [-7.97, 5.7, 11.31], [-5.98, 4.13, 11.28], [-5.98, 2.85, 13.28], [-7.97, 1.55, 13.28], [-7.97, 0.0, 15.27], [-5.98, 4.16, 15.27], [-5.98, 2.85, 17.27], [-7.97, 1.55, 17.27], [-7.97, 0.0, 19.26], [-5.98, 4.16, 19.26], [-5.98, 2.85, 21.25], [-7.97, 1.55, 21.25], [-7.97, 0.0, 23.24], [-5.98, 4.16, 23.24], [-5.99, 2.79, 25.17], [-7.99, 1.51, 25.28], [-7.94, 5.57, 27.21], [-5.91, 4.08, 27.09], [-5.34, 3.66, 29.34], [-8.11, 0.29, 29.66], [-3.99, 5.31, 7.71], [-2.0, 3.95, 7.14], [-1.99, 2.84, 9.25], [-3.98, 1.53, 9.28], [-3.98, 5.7, 11.31], [-1.99, 4.13, 11.28], [-1.99, 2.85, 13.28], [-3.98, 1.55, 13.28], [-3.98, 0.0, 15.27], [-1.99, 4.16, 15.27], [-1.99, 2.85, 17.27], [-3.98, 1.55, 17.27], [-3.98, 0.0, 19.26], [-1.99, 4.16, 19.26], [-1.99, 2.85, 21.25], [-3.98, 1.55, 21.25], [-3.98, 0.0, 23.24], [-1.99, 4.16, 23.24], [-1.92, 2.86, 25.21], [-3.94, 1.61, 25.18], [-4.0, 0.01, 27.06], [-1.96, 4.24, 27.11], [-2.19, 3.54, 29.31], [-4.39, 0.3, 29.55], [-0.01, 5.31, 7.71], [-13.95, 3.95, 7.14], [-13.94, 2.84, 9.25], [-15.94, 1.53, 9.28], [-15.94, 5.7, 11.31], [-13.95, 4.13, 11.28], [-13.95, 2.85, 13.28], [0.0, 1.55, 13.28], [0.0, 0.0, 15.27], [-13.95, 4.16, 15.27], [-13.95, 2.85, 17.27], [0.0, 1.55, 17.27], [0.0, 0.0, 19.26], [-13.95, 4.16, 19.26], [-13.95, 2.85, 21.25], [0.0, 1.55, 21.25], [0.0, 0.0, 23.24], [-13.95, 4.16, 23.24], [-13.96, 2.89, 25.24], [-15.91, 1.54, 25.29], [-0.01, 0.12, 27.42], [-13.96, 4.23, 27.22], [-13.66, 3.25, 29.31], [-0.16, 1.49, 29.56], [-12.62, 4.4, 40.9], [-11.68, 0.11, 38.67], [-13.43, 0.11, 37.52], [-12.53, 4.4, 36.31], [-11.64, 0.12, 35.06], [-13.42, 0.12, 33.79], [-12.5, 4.38, 32.59], [-11.64, 0.09, 31.42], [-15.27, 0.11, 40.9], [-14.33, 1.54, 38.67], [-0.15, 1.54, 37.52], [-15.18, 0.11, 36.31], [-14.3, 1.54, 35.06], [-0.12, 1.55, 33.79], [-15.18, 0.14, 32.58], [-14.26, 1.55, 31.35], [-12.62, 1.54, 40.9], [-11.68, 2.97, 38.67], [-13.43, 2.97, 37.52], [-12.53, 1.54, 36.31], [-11.64, 2.97, 35.06], [-13.41, 2.95, 33.8], [-12.48, 1.53, 32.59], [-11.6, 2.96, 31.43], [-15.27, 2.97, 40.9], [-14.33, 4.4, 38.67], [-0.15, 4.4, 37.52], [-15.18, 2.97, 36.31], [-14.3, 4.39, 35.06], [-0.13, 4.4, 33.8], [-15.13, 2.97, 32.57], [-14.23, 4.42, 31.54], [-1.99, 4.4, 40.9], [-1.05, 0.11, 38.67], [-2.8, 0.11, 37.52], [-1.9, 4.4, 36.31], [-1.01, 0.11, 35.05], [-2.77, 0.11, 33.79], [-1.89, 4.38, 32.6], [-0.94, 0.09, 31.43], [-4.65, 0.11, 40.9], [-3.71, 1.54, 38.67], [-5.46, 1.54, 37.52], [-4.56, 0.11, 36.31], [-3.67, 1.54, 35.06], [-5.45, 1.54, 33.8], [-4.51, 0.13, 32.6], [-3.65, 1.56, 31.42], [-1.99, 1.54, 40.9], [-1.05, 2.97, 38.67], [-2.8, 2.97, 37.52], [-1.9, 1.54, 36.31], [-1.01, 2.97, 35.06], [-2.81, 2.96, 33.78], [-1.86, 1.52, 32.55], [-0.95, 2.97, 31.46], [-4.65, 2.97, 40.9], [-3.71, 4.4, 38.67], [-5.46, 4.4, 37.52], [-4.56, 2.97, 36.31], [-3.67, 4.39, 35.05], [-5.44, 4.41, 33.81], [-4.53, 2.98, 32.59], [-3.62, 4.4, 31.4], [-7.3, 4.4, 40.9], [-6.36, 0.11, 38.67], [-8.12, 0.11, 37.52], [-7.22, 4.4, 36.31], [-6.33, 0.12, 35.06], [-8.1, 0.1, 33.79], [-7.18, 4.4, 32.57], [-6.28, 0.09, 31.36], [-9.96, 0.11, 40.9], [-9.02, 1.54, 38.67], [-10.77, 1.54, 37.52], [-9.87, 0.11, 36.31], [-8.99, 1.54, 35.06], [-10.75, 1.53, 33.8], [-9.86, 0.13, 32.54], [-8.94, 1.57, 31.45], [-7.3, 1.54, 40.9], [-6.36, 2.97, 38.67], [-8.12, 2.97, 37.52], [-7.22, 1.54, 36.31], [-6.33, 2.97, 35.06], [-8.11, 2.97, 33.81], [-7.21, 1.51, 32.59], [-6.27, 2.95, 31.58], [-9.96, 2.97, 40.9], [-9.02, 4.4, 38.67], [-10.77, 4.4, 37.52], [-9.87, 2.97, 36.31], [-8.99, 4.39, 35.06], [-10.77, 4.41, 33.79], [-9.87, 2.98, 32.61], [-8.93, 4.41, 31.45]], "largest_force_eV_per_A": 0.058}, "notes_on_the_results": {"warnings": ["The joined cell has rearranged, moving an atom of P in InGaP₂ by 1.3 Å, and another search could end elsewhere.", "The crystals have begun to react or mix, and the values include that. These atoms have lost at least half of their shortest bonds to their own crystal, and are bonded to the other: 1 P of InGaP₂ (from Ga to Ti)."]}, "run_times": ["structure search with the learned potential PET-MAD and D3 (192 atoms): 301 s on 16 vCPUs (AMD EPYC).", "r²SCAN+rVV10 potentials and edges of a bulk crystal in our DFT code (4 atoms): 5 s on 16 vCPUs (AMD EPYC).", "HSE06 band edges of a bulk crystal in our DFT code (4 atoms): 8 s on 16 vCPUs (AMD EPYC).", "r²SCAN+rVV10 relaxation of a slab in our DFT code, 5 runs (96 to 192 atoms): 98 to 1,430 s each on 16 vCPUs (AMD EPYC, Intel Xeon).", "r²SCAN+rVV10 single point of a slab in our DFT code, 5 runs (96 to 192 atoms): 85 to 603 s each on 16 vCPUs (Intel Xeon)."]}